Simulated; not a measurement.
{"material": "P-3m1 MgBr₂(0001) on Fm-3m CaO(100)", "family": "junctions of semiconductors and insulators", "design": {"substrate": "CaO", "film": "MgBr2", "fit": 1}, "method": "One abrupt interface between two stoichiometric slabs in vacuum, at 0 K, with the film strained to the substrate. Indices are on the axes of each space group's standard setting. Each crystal was relaxed beforehand in r²SCAN+rVV10 in VASP. The learned potential PET-MAD ranked its faces and endings, and with D3 chose the arrangement, and but for magnetic metals and some other magnets set the film's thinning and inner displacements and each slab's far face, which DFT holds as they are. r²SCAN+rVV10 in our DFT code (PAW, 480 eV, dipole correction) relaxed up to 6 Å on each side of the interface, and the same atoms of each slab alone, for up to three pairs of endings. The values are those of the pair with the highest work of separation less the cost of its two cuts, which is the potential's less what the bare slabs gain in DFT. Band edges are those of the unstrained bulk crystals in HSE06, plus any spin–orbit shift from r²SCAN in VASP, lined up by the atoms' potentials in each slab's middle, and followed to the interface along any field there.", "check_against_measurements": {"summary": "The valence offsets were compared with published measurements on 103 pairs, whatever face was measured, and the conduction offsets on 40, many of them derived from measured gaps. They were 0.91 and 0.93 eV off (root mean square). Half of the valence offsets were within 0.38 eV, but 19 missed by over 1 eV, and the worst by 3.9 eV. Sorted afterwards, those with a face that is said to be made neutral by a partly filled plane, or with a warning of a field, did no better than predicting no change, and those with a gap of over 6 eV were about 1.2 eV off. The work and the dipole are unchecked. About a fifth of the library was added after this comparison: most of its magnets, ordered alloys and semimetals, every crystal of over 24 atoms, and those with Pr, Nd or a noble gas.", "properties": {"valence offset": {"bar": "missed, with a mean error in a change of 0.92 eV, against a bar of 0.35 and 1.76 for predicting no change", "least_change_taken_as_resolved": "0.95 eV"}, "conduction offset": {"bar": "missed, with a mean error in a change of 0.70 eV, against a bar of 0.35 and 1.42 for predicting no change", "least_change_taken_as_resolved": "0.95 eV"}}}, "known_limit": "Our DFT code often warns that a k-mesh, which is shifted off Γ, lacks the crystal's symmetry. For 107 bulk crystals with that warning, the HSE06 gaps were within 0.1 eV of VASP's. Its effect on the slabs is untested.", "warnings": ["Nothing tests how far the two crystals would react in time, or whether this interface could be grown. Other faces, endings or oxygen contents can give very different values."], "substrate": {"formula": "CaO", "space_group": "Fm-3m", "lattice_lengths_A": [4.793, 4.793, 4.793], "face": "(100)", "cells_in_the_ending": 1, "outer_planes_before_relaxing": "CaO, CaO at 2.4 Å", "on_the_relaxed_bare_face": "each element's outermost atom lies at a depth of 0.0 Å for Ca and 0.0 Å for O", "hse06_gap_eV": 5.31, "r2scan_rvv10_gap_without_spin_orbit_coupling_eV": 4.16, "spin_orbit_coupling_included": false, "bare_ionisation_energy_eV": 5.2, "bare_electron_affinity_eV": -0.12}, "film": {"formula": "MgBr2", "space_group": "P-3m1", "lattice_lengths_A": [3.824, 3.824, 6.25], "face": "(0001)", "cells_in_the_ending": 1, "outer_planes_before_relaxing": "Br, Mg at 1.5 Å, Br at 3.0 Å", "on_the_relaxed_bare_face": "each element's outermost atom lies at a depth of 0.0 Å for Br and 1.5 Å for Mg", "note": "The lattice lengths are the unstrained crystal's, and the bare levels the strained film's.", "hse06_gap_eV": 5.46, "r2scan_rvv10_gap_without_spin_orbit_coupling_eV": 5.14, "spin_orbit_coupling_included": true, "bare_ionisation_energy_eV": 7.91, "bare_electron_affinity_eV": 2.45}, "fit": "7 cells of MgBr₂(0001) on 8 of CaO(100), with [1-100] along [011], in 91.9 Å² and 191 atoms; the film is strained by +2.4% and +1.3% in the plane and −0.7% along its normal", "values": {"valence_offset_eV": -2.97, "conduction_offset_eV": -2.82, "work_of_separation_J_per_m2": 0.27, "shortest_distance_across_A": 3.26, "interface_dipole_eV": -0.25, "alignment": "staggered (type II), with the lower conduction edge in MgBr₂ and the higher valence edge in CaO"}, "standard_errors": {}, "definitions": {"valence_offset_eV": "The film's valence edge less the substrate's.", "conduction_offset_eV": "The film's conduction edge less the substrate's.", "work_of_separation_J_per_m2": "The energy to part the interface into two relaxed slabs, with the film still strained.", "shortest_distance_across_A": "The shortest distance between an atom of the substrate and one of the film.", "interface_dipole_eV": "How far joining raises the film's levels against the substrate's, from where a common vacuum level puts them."}, "search": ["the learned potential PET-MAD, with D3's dispersion, relaxed 32 placings, and has a work of separation of 0.49 J/m² for this one", "CaO ends, before relaxing and in one cell of its face, in CaO, CaO at 2.4 Å", "MgBr₂ ends, before relaxing and in one cell of its face, in Br, Mg at 1.5 Å, Br at 3.0 Å"], "other_endings": [], "bonding": "shortest distance across 3.26 Å (Br–Ca, the film's atom first); contacts within 1.17 times their covalent radii and 0.7 Å of both atoms' shortest: Br–Ca 5.4 per nm² at 3.26–3.44 Å", "structure": {"cell_A": [[-6.778, 0.0, 0.0], [-3.389, -13.557, 0.0], [0.0, 0.0, 50.4]], "symbols": "Ca O Ca O Ca O Ca O Ca O Ca O Ca O Ca O Ca O Ca O Ca O Ca O Ca O Ca O Ca O Ca O Ca O Ca O Ca O Ca O Ca O Ca O Ca O Ca O Ca O Ca O Ca O Ca O Ca O Ca O Ca O Ca O Ca O Ca O Ca O Ca O Ca O Ca O Ca O Ca O Ca O Ca O Ca O Ca O Ca O Ca O Ca O Ca O Ca O Ca O Ca O Ca O Ca O Ca O Ca O Ca O Ca O Ca O Ca O Ca O Ca O Ca O Ca O Ca O Br Mg Br Br Mg Br Br Mg Br Br Mg Br Br Mg Br Br Mg Br Br Mg Br Br Mg Br Br Mg Br Br Mg Br Br Mg Br Br Mg Br Br Mg Br Br Mg Br Br Mg Br Br Mg Br Br Mg Br Br Mg Br Br Mg Br Br Mg Br Br Mg Br", "substrate_atoms": 128, "positions_from_the_learned_potential_A": [[-5.08, -8.48, 7.58], [-6.78, -10.17, 7.61], [-6.78, -10.17, 9.95], [-5.08, -8.47, 9.96], [-5.08, -8.47, 12.34], [-6.78, -10.17, 12.34], [-6.78, -10.17, 14.74], [-5.08, -8.47, 14.74], [-5.08, -8.47, 17.13], [-6.78, -10.17, 17.13], [-6.78, -10.17, 19.53], [-5.08, -8.47, 19.53], [-5.08, -8.47, 21.93], [-6.78, -10.17, 21.9], [-6.77, -10.17, 24.32], [-5.08, -8.47, 24.23], [-5.08, -5.09, 7.58], [-6.78, -6.78, 7.61], [-6.78, -6.78, 9.95], [-5.08, -5.08, 9.96], [-5.08, -5.08, 12.34], [-6.78, -6.78, 12.34], [-6.78, -6.78, 14.74], [-5.08, -5.08, 14.74], [-5.08, -5.08, 17.13], [-6.78, -6.78, 17.13], [-6.78, -6.78, 19.53], [-5.08, -5.08, 19.53], [-5.08, -5.08, 21.93], [-6.78, -6.78, 21.9], [-6.78, -6.78, 24.32], [-5.08, -5.08, 24.23], [-5.08, -1.7, 7.58], [-6.78, -3.39, 7.61], [-6.78, -3.39, 9.95], [-5.08, -1.69, 9.96], [-5.08, -1.69, 12.34], [-6.78, -3.39, 12.34], [-6.78, -3.39, 14.74], [-5.08, -1.69, 14.74], [-5.08, -1.69, 17.13], [-6.78, -3.39, 17.13], [-6.78, -3.39, 19.53], [-5.08, -1.69, 19.53], [-5.08, -1.69, 21.93], [-6.78, -3.39, 21.9], [-6.78, -3.4, 24.31], [-5.08, -1.69, 24.22], [-8.47, -8.48, 7.58], [-3.39, -10.17, 7.61], [-3.39, -10.17, 9.95], [-8.47, -8.47, 9.96], [-8.47, -8.47, 12.34], [-3.39, -10.17, 12.34], [-3.39, -10.17, 14.74], [-8.47, -8.47, 14.74], [-8.47, -8.47, 17.13], [-3.39, -10.17, 17.13], [-3.39, -10.17, 19.53], [-8.47, -8.47, 19.53], [-8.47, -8.47, 21.93], [-3.39, -10.17, 21.9], [-3.39, -10.17, 24.31], [-8.47, -8.47, 24.22], [-1.69, -5.09, 7.58], [-3.39, -6.78, 7.61], [-3.39, -6.78, 9.95], [-1.7, -5.08, 9.96], [-1.69, -5.08, 12.34], [-3.39, -6.78, 12.34], [-3.39, -6.78, 14.74], [-1.69, -5.08, 14.74], [-1.69, -5.08, 17.13], [-3.39, -6.78, 17.13], [-3.39, -6.78, 19.53], [-1.69, -5.08, 19.53], [-1.69, -5.08, 21.93], [-3.39, -6.78, 21.9], [-3.39, -6.77, 24.31], [-1.69, -5.08, 24.23], [-1.69, -1.7, 7.58], [-3.39, -3.39, 7.61], [-3.39, -3.39, 9.95], [-1.7, -1.69, 9.96], [-1.69, -1.69, 12.34], [-3.39, -3.39, 12.34], [-3.39, -3.39, 14.74], [-1.69, -1.69, 14.74], [-1.69, -1.69, 17.13], [-3.39, -3.39, 17.13], [-3.39, -3.39, 19.53], [-1.69, -1.69, 19.53], [-1.69, -1.7, 21.93], [-3.39, -3.39, 21.9], [-3.39, -3.38, 24.32], [-1.69, -1.69, 24.23], [-5.08, -11.86, 7.58], [-3.39, -0.0, 7.61], [-3.39, -0.0, 9.95], [-5.08, -11.86, 9.96], [-5.08, -11.86, 12.34], [-3.39, 0.0, 12.34], [-3.39, 0.0, 14.74], [-5.08, -11.86, 14.74], [-5.08, -11.86, 17.13], [-3.39, 0.0, 17.13], [-3.39, 0.0, 19.53], [-5.08, -11.86, 19.53], [-5.08, -11.86, 21.93], [-6.78, -13.55, 21.9], [-6.78, -13.55, 24.32], [-5.08, -11.86, 24.23], [-8.47, -11.86, 7.58], [-6.78, -0.0, 7.61], [-6.78, -0.0, 9.95], [-8.47, -11.86, 9.96], [-8.47, -11.86, 12.34], [-10.17, -13.56, 12.34], [-10.17, -13.56, 14.74], [-8.47, -11.86, 14.74], [-8.47, -11.86, 17.13], [-10.17, -13.56, 17.13], [-6.78, 0.0, 19.53], [-8.47, -11.86, 19.53], [-8.47, -11.86, 21.93], [-10.17, -13.56, 21.9], [-0.0, -0.0, 24.31], [-8.47, -11.86, 24.23], [-5.73, -6.1, 42.82], [-4.6, -4.17, 41.34], [-6.86, -4.17, 39.86], [-5.72, -6.1, 36.63], [-4.59, -4.16, 35.16], [-6.85, -4.16, 33.68], [-5.71, -6.08, 30.48], [-4.59, -4.14, 29.06], [-6.84, -4.13, 27.54], [-2.34, -8.04, 42.82], [-7.99, -6.11, 41.34], [-3.47, -6.11, 39.86], [-2.33, -8.04, 36.63], [-7.98, -6.1, 35.16], [-3.46, -6.1, 33.68], [-2.33, -8.03, 30.49], [-7.97, -6.1, 29.06], [-3.45, -6.1, 27.55], [-9.12, -11.91, 42.82], [-7.99, -9.98, 41.34], [-3.47, -9.98, 39.86], [-9.11, -11.91, 36.63], [-7.98, -9.97, 35.16], [-3.46, -9.97, 33.68], [-9.11, -11.9, 30.49], [-7.98, -9.96, 29.07], [-3.44, -9.98, 27.55], [-5.73, -9.98, 42.82], [-4.6, -8.04, 41.34], [-6.86, -8.04, 39.86], [-5.72, -9.97, 36.63], [-4.59, -8.04, 35.16], [-6.85, -8.04, 33.68], [-5.71, -9.96, 30.48], [-4.59, -8.02, 29.05], [-6.84, -8.01, 27.54], [-5.73, -2.23, 42.82], [-4.6, -0.3, 41.34], [-0.08, -0.3, 39.86], [-5.72, -2.23, 36.63], [-4.59, -0.29, 35.16], [-0.07, -0.29, 33.68], [-5.72, -2.21, 30.49], [-4.59, -0.27, 29.07], [-6.83, -0.27, 27.55], [-2.34, -0.29, 42.82], [-4.6, -11.92, 41.34], [-6.86, -11.92, 39.86], [-2.33, -0.29, 36.63], [-4.59, -11.91, 35.16], [-6.85, -11.91, 33.68], [-2.33, -0.29, 30.48], [-4.59, -11.9, 29.06], [-6.84, -11.9, 27.55], [-2.34, -4.17, 42.82], [-1.21, -2.23, 41.34], [-3.47, -2.23, 39.86], [-2.33, -4.16, 36.63], [-1.2, -2.23, 35.16], [-3.46, -2.23, 33.68], [-2.33, -4.16, 30.48], [-1.2, -2.22, 29.05], [-3.45, -2.23, 27.54]], "relaxed_positions_A": [[-5.08, -8.48, 7.58], [-6.78, -10.17, 7.61], [-6.78, -10.17, 9.95], [-5.08, -8.47, 9.96], [-5.08, -8.47, 12.34], [-6.78, -10.17, 12.34], [-6.78, -10.17, 14.74], [-5.08, -8.47, 14.74], [-5.08, -8.47, 17.13], [-6.78, -10.17, 17.13], [-6.78, -10.17, 19.53], [-5.08, -8.47, 19.53], [-5.08, -8.47, 21.92], [-6.78, -10.17, 21.93], [-6.78, -10.17, 24.28], [-5.08, -8.47, 24.26], [-5.08, -5.09, 7.58], [-6.78, -6.78, 7.61], [-6.78, -6.78, 9.95], [-5.08, -5.08, 9.96], [-5.08, -5.08, 12.34], [-6.78, -6.78, 12.34], [-6.78, -6.78, 14.74], [-5.08, -5.08, 14.74], [-5.08, -5.08, 17.13], [-6.78, -6.78, 17.13], [-6.78, -6.78, 19.53], [-5.08, -5.08, 19.53], [-5.08, -5.08, 21.92], [-6.78, -6.78, 21.93], [-6.78, -6.78, 24.28], [-5.08, -5.08, 24.26], [-5.08, -1.7, 7.58], [-6.78, -3.39, 7.61], [-6.78, -3.39, 9.95], [-5.08, -1.69, 9.96], [-5.08, -1.69, 12.34], [-6.78, -3.39, 12.34], [-6.78, -3.39, 14.74], [-5.08, -1.69, 14.74], [-5.08, -1.69, 17.13], [-6.78, -3.39, 17.13], [-6.78, -3.39, 19.53], [-5.08, -1.69, 19.53], [-5.08, -1.69, 21.92], [-6.78, -3.39, 21.92], [-6.78, -3.39, 24.28], [-5.09, -1.69, 24.26], [-8.47, -8.48, 7.58], [-3.39, -10.17, 7.61], [-3.39, -10.17, 9.95], [-8.47, -8.47, 9.96], [-8.47, -8.47, 12.34], [-3.39, -10.17, 12.34], [-3.39, -10.17, 14.74], [-8.47, -8.47, 14.74], [-8.47, -8.47, 17.13], [-3.39, -10.17, 17.13], [-3.39, -10.17, 19.53], [-8.47, -8.47, 19.53], [-8.47, -8.47, 21.92], [-3.39, -10.17, 21.92], [-3.39, -10.17, 24.28], [-8.48, -8.47, 24.25], [-1.69, -5.09, 7.58], [-3.39, -6.78, 7.61], [-3.39, -6.78, 9.95], [-1.7, -5.08, 9.96], [-1.69, -5.08, 12.34], [-3.39, -6.78, 12.34], [-3.39, -6.78, 14.74], [-1.69, -5.08, 14.74], [-1.69, -5.08, 17.13], [-3.39, -6.78, 17.13], [-3.39, -6.78, 19.53], [-1.69, -5.08, 19.53], [-1.69, -5.08, 21.92], [-3.39, -6.78, 21.92], [-3.39, -6.78, 24.28], [-1.7, -5.08, 24.26], [-1.69, -1.7, 7.58], [-3.39, -3.39, 7.61], [-3.39, -3.39, 9.95], [-1.7, -1.69, 9.96], [-1.69, -1.69, 12.34], [-3.39, -3.39, 12.34], [-3.39, -3.39, 14.74], [-1.69, -1.69, 14.74], [-1.69, -1.69, 17.13], [-3.39, -3.39, 17.13], [-3.39, -3.39, 19.53], [-1.69, -1.69, 19.53], [-1.69, -1.69, 21.92], [-3.39, -3.39, 21.93], [-3.39, -3.39, 24.28], [-1.69, -1.69, 24.26], [-5.08, -11.86, 7.58], [-3.39, -0.0, 7.61], [-3.39, -0.0, 9.95], [-5.08, -11.86, 9.96], [-5.08, -11.86, 12.34], [-3.39, 0.0, 12.34], [-3.39, 0.0, 14.74], [-5.08, -11.86, 14.74], [-5.08, -11.86, 17.13], [-3.39, 0.0, 17.13], [-3.39, 0.0, 19.53], [-5.08, -11.86, 19.53], [-5.08, -11.86, 21.92], [-6.78, -13.56, 21.93], [-6.78, -13.56, 24.28], [-5.08, -11.86, 24.26], [-8.47, -11.86, 7.58], [-6.78, -0.0, 7.61], [-6.78, -0.0, 9.95], [-8.47, -11.86, 9.96], [-8.47, -11.86, 12.34], [-10.17, -13.56, 12.34], [-10.17, -13.56, 14.74], [-8.47, -11.86, 14.74], [-8.47, -11.86, 17.13], [-10.17, -13.56, 17.13], [-6.78, 0.0, 19.53], [-8.47, -11.86, 19.53], [-8.47, -11.86, 21.92], [-10.17, -13.56, 21.92], [-0.0, 0.0, 24.28], [-8.48, -11.86, 24.25], [-5.73, -6.1, 42.85], [-4.61, -4.16, 41.37], [-6.86, -4.16, 39.89], [-5.73, -6.09, 36.66], [-4.6, -4.15, 35.19], [-6.86, -4.15, 33.71], [-5.71, -6.08, 30.47], [-4.58, -4.14, 29.0], [-6.83, -4.15, 27.52], [-2.34, -8.03, 42.85], [-7.99, -6.1, 41.37], [-3.47, -6.1, 39.89], [-2.34, -8.03, 36.66], [-7.99, -6.09, 35.19], [-3.47, -6.09, 33.71], [-2.33, -8.03, 30.48], [-7.97, -6.1, 29.0], [-3.44, -6.09, 27.53], [-9.12, -11.91, 42.85], [-7.99, -9.97, 41.37], [-3.47, -9.97, 39.89], [-9.11, -11.9, 36.66], [-7.99, -9.96, 35.19], [-3.47, -9.96, 33.71], [-9.11, -11.9, 30.48], [-7.97, -9.97, 29.01], [-3.45, -9.97, 27.53], [-5.73, -9.97, 42.85], [-4.61, -8.03, 41.37], [-6.86, -8.03, 39.89], [-5.73, -9.96, 36.66], [-4.6, -8.03, 35.19], [-6.86, -8.03, 33.71], [-5.71, -9.96, 30.47], [-4.59, -8.02, 29.0], [-6.83, -8.02, 27.52], [-5.73, -2.22, 42.85], [-4.61, -0.29, 41.37], [-0.08, -0.29, 39.89], [-5.73, -2.22, 36.66], [-4.6, -0.28, 35.19], [-0.08, -0.28, 33.71], [-5.72, -2.21, 30.48], [-4.59, -0.28, 29.0], [-6.84, -0.28, 27.53], [-2.34, -0.29, 42.85], [-4.61, -11.91, 41.37], [-6.86, -11.91, 39.89], [-2.34, -0.28, 36.66], [-4.6, -11.9, 35.19], [-6.86, -11.9, 33.71], [-2.33, -0.28, 30.47], [-4.59, -11.9, 28.99], [-6.83, -11.9, 27.52], [-2.34, -4.16, 42.85], [-1.22, -2.22, 41.37], [-3.47, -2.22, 39.89], [-2.34, -4.15, 36.66], [-1.21, -2.22, 35.19], [-3.47, -2.22, 33.71], [-2.32, -4.16, 30.47], [-1.2, -2.22, 29.0], [-3.44, -2.22, 27.52]], "largest_force_eV_per_A": 0.046}, "run_times": ["structure search with the learned potential PET-MAD and D3 (191 atoms): 202 s on 16 vCPUs (AMD EPYC).", "r²SCAN+rVV10 potentials and edges of a bulk crystal in our DFT code, 2 runs (2 to 3 atoms): 4 s each on 16 vCPUs (AMD EPYC).", "HSE06 band edges of a bulk crystal in our DFT code, 2 runs (2 to 3 atoms): 5 to 9 s each on 16 vCPUs (AMD EPYC).", "r²SCAN+rVV10 relaxation of a slab in our DFT code, 3 runs (63 to 191 atoms): 38 to 1,795 s each on 16 vCPUs (AMD EPYC).", "r²SCAN+rVV10 single point of a slab in our DFT code, 3 runs (63 to 191 atoms): 39 to 945 s each on 16 vCPUs (AMD EPYC, Intel Xeon)."]}